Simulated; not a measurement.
{"reaction": "Nb(CH3)3Cl2 + SiH3 → Nb(CH3)3Cl + SiH3Cl", "what": "Abstraction in the gas: SiH3 takes Cl from Nb.", "about": "One reaction of two uncharged molecules in the gas. The first is a precursor for atomic layer or chemical vapour deposition, a fragment of one or the product of its earlier exchanges, and the other a co-reactant, etchant, by-product or radical that it may meet. Such reactions run where doses overlap, and are only analogues of those on a surface. The reaction was listed by rule, so the same pair may react faster in another way, and its molecules may never have been made. Each is taken as a monomer, though some, such as BH3 and many of Al's, dimerise. Formulas show which atoms are joined, and no multiple bonds.", "method": {"program": "PySCF 2.15.1, in Gaussian basis sets with density fitting. Elements beyond Kr have scalar-relativistic core potentials, and lighter ones no relativity.", "search": "The learned potential OrbMol-v2 searched each molecule's shapes, conformers and spins. It sought the path from random guesses with the bonds half made, and by drawing the free molecules together, and followed each saddle down on both sides. Isomers of one complex are taken to interconvert freely.", "structures": "The lowest few forms of each molecule and the lowest path's saddles were relaxed in ωB97X-D3(BJ), in def2-TZVP with def2-SVP on C and H. So were that path's intermediates, and the reactants' complex and the deepest one where the potential binds them by over 34 kJ/mol, in one whole spin. That functional also gave the harmonic vibrations (by finite differences), the dipoles, the Mayer bond orders and the Hirshfeld charges, whose free atoms are spherical, spin-restricted Hartree–Fock ones.", "energies": "Single points on those structures in def2-TZVPD, with no counterpoise correction. ωB97M-V is the main method, and each molecule has the spin that is lowest in it. Open shells are unrestricted, and so is a singlet saddle, pair's complex or molecule with a partly filled d shell, where ωB97X-D3(BJ) finds that lower. Those states were tested for stability only in that functional, from which the others start. The d⁰ molecules of Cr, Ru and Os were tested too, unless a doubt says otherwise, but are taken as open shells only where all four functionals prefer that by 8 kJ/mol or more, since exact exchange favours it. Other singlet molecules are restricted and untested. r²SCAN has no exact exchange, and usually puts barriers too low. Spin–orbit coupling is left out, but for the levels of free O, OH and halogen atoms, which are from separate first-order PBE0 runs in our DFT code.", "CCSD(T)": "On restricted Hartree–Fock orbitals with a frozen core, in def2-TZVPP, plus MP2's change on going to def2-QZVPP. It isn't extrapolated to a complete basis. Transition metals' outer s and p shells, and the d shells of Ga to Br and In to I, are correlated in these valence bases with no counterpoise correction, which overbinds their saddles and complexes (by up to 26 kJ/mol, or 39%, in a few tests in MP2).", "thermal_terms": "Ideal gases at 1 bar, of rigid rotors with unscaled harmonic vibrations, each in one conformer. The entropy of modes under about 100 cm⁻¹ is damped by Grimme's formula. All the methods share these terms."}, "known_errors": ["Against measurements on small molecules, ωB97M-V missed three of our five marks. Its reaction enthalpies are off by 7 kJ/mol on average (8%) in 27 cases with no transition metal, which passed, and by 20 (24%) in 14 with one, which missed. Its 16 rates of abstraction are off threefold on average, which passed. Its 12 other rates are off twentyfold, and their changes between like cases by 106%, which missed. The worst are its only two of transition metals: Ti(NMe2)4 with NH3 is ten million times too slow, for no known reason, and Fe(CO)4 with H2, which changes spin, 20,000 times too fast. Its 20 activation energies are off by 7 kJ/mol (42%), which missed. In that order CCSD(T), which lacks that Ti case, is off by 6%, 16%, elevenfold, eightfold and 21%. Four more cases have no calculated rate. Nearly all the rates are of silanes and germanes, and none is of Mo, W, Ru, Rh or Ir, nor of an exchange between centres, a silylation, an addition to an oxo or a transfer of O.", "In 47 random cases with a rate, most of them small, a separate search from other random starts gave one over ten times higher in 1 (2%), by 300,000 times, and over ten times lower in 2.", "DFT refines only the potential's lowest saddle for a stage, unless that fails. "], "molecules": {"Nb(CH3)3Cl2": {"spin": "singlet", "reacting_bonds": ["Nb–Cl 2.32 Å, order 1.15"], "charges_e": ["Nb +0.79"], "dipole_D": 0.05, "symmetry_number": 6}, "SiH3": {"spin": "doublet", "dipole_D": 0.01, "symmetry_number": 3}, "Nb(CH3)3Cl": {"spin": "doublet", "charges_e": ["Nb +0.73"], "dipole_D": 2.04, "symmetry_number": 1}, "SiH3Cl": {"spin": "singlet", "reacting_bonds": ["Si–Cl 2.05 Å, order 1.13"], "charges_e": ["Si +0.34"], "dipole_D": 1.34, "symmetry_number": 3}}, "reaction_enthalpy_at_298_K_kJ_mol": {"ωB97M-V": -97.3, "PW6B95-D3(BJ)": -79.5, "PBE0-D3(BJ)": -75.0, "r²SCAN-D4": -52.4, "CCSD(T)": -72.4, "range": "44.9 kJ/mol, 60% of their mean size", "signs": "agree"}, "of_which_zero_point_kJ_mol": 0.9, "reaction_entropy_at_298_K_J_mol_K": 32.1, "ωB97M-V_reaction_free_energy_at_1_bar_kJ_mol": {"100 °C": -109.7, "200 °C": -113.6, "300 °C": -117.5, "400 °C": -121.5}, "paths": [{"whole_spin": "doublet", "tries": 264, "path": "The lowest found, which DFT didn't confirm whole, so it has no rate. A lower one may exist.", "stages": [{"no_saddle_in_DFT": "The potential has one between the reactants' complex and the products' complex. DFT converged no saddle from it.", "electronic_energy_of_the_potentials_saddle_over_the_free_reactants_kJ_mol": {"ωB97M-V": -62.6, "PW6B95-D3(BJ)": -66.3, "PBE0-D3(BJ)": -59.7, "r²SCAN-D4": -48.2, "range": "18.1 kJ/mol, 31% of their mean size", "signs": "agree"}}], "lowest_complexes_found": [{"what": "the products' complex", "enthalpy_over_the_free_reactants_at_298_K_kJ_mol": {"ωB97M-V": -70.9, "PW6B95-D3(BJ)": -65.5, "PBE0-D3(BJ)": -56.6, "r²SCAN-D4": -35.0, "range": "35.9 kJ/mol, 63% of their mean size", "signs": "agree"}, "entropy_at_298_K_J_mol_K": -147.3, "parting": ["Nb–Cl 2.65 Å, order 0.39"], "forming": ["Si–Cl 2.13 Å, order 0.91"], "other_bonds_between_the_two": ["Nb–Si 2.78 Å, order 0.33", "Nb–H 2.33 Å, order 0.13"], "charge_on_the_first_reactants_atoms_e": -0.15, "spin_on_them": 0.89}]}], "run_times": ["search over shapes, conformers and spins, with the learned potential OrbMol-v2, 4 runs (4 to 15 atoms): 12 to 43 s each on 4 vCPUs (AMD EPYC).", "ωB97X-D3(BJ) relaxations and vibrations, and single points in four functionals, in PySCF, 2 runs (14 to 15 atoms): 546 to 662 s each on 8 vCPUs (AMD EPYC).", "ωB97X-D3(BJ) relaxations and vibrations, and single points in four functionals, in PySCF, 2 runs (4 to 5 atoms): 22 to 37 s each on 4 vCPUs (AMD EPYC).", "search for a reaction's path, with the learned potential OrbMol-v2, 2 runs (19 atoms): 877 to 1,125 s each on 16 vCPUs (AMD EPYC).", "ωB97X-D3(BJ) saddle search and vibrations, and single points in four functionals, in PySCF (19 atoms): 4,886 s on 8 vCPUs (Intel Xeon).", "ωB97X-D3(BJ) relaxation of a complex, its vibrations, and single points in four functionals, in PySCF (19 atoms): 3,228 s on 8 vCPUs (AMD EPYC).", "CCSD(T) in a triple-zeta basis, and MP2 in that and a quadruple-zeta one, in PySCF, 2 runs (14 to 15 atoms): 2,659 to 5,687 s each on 16 vCPUs (AMD EPYC, Intel Xeon).", "CCSD(T) in a triple-zeta basis, and MP2 in that and a quadruple-zeta one, in PySCF, 2 runs (4 to 5 atoms): 16 to 24 s each on 4 vCPUs (AMD EPYC)."]}